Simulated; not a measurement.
{"property": "how strain changes a point defect's energies", "host": "wurtzite ZnO", "formula": "ZnO", "defect": "Sc on a site of Zn", "symbol": "Sc_Zn", "method": "Plane-wave PAW DFT, in a supercell of 140 sites with one k-point away from Γ, Gaussian smearing of 0.01 eV and no symmetry, at 0 K and without vibrations, dispersion or spin–orbit coupling. Each charge starts from its own lowest site, structure and spin, which a search of many sites, rebonded shapes and random moves had found in r²SCAN and HSE06, without strain. HSE06 relaxed the atoms to 0.005 eV/Å without strain, and to 0.01 at each strain of the series. DD-r²SCAN and r²SCAN each moved the atoms again, without strain. Each method has its own lattice and elastic constants, and its cutoff's middle is 510 eV in HSE06, 570 eV in DD-r²SCAN and 570 eV in r²SCAN. DD-r²SCAN is a dielectric-dependent global hybrid on r²SCAN, whose 23.1% of exact exchange is the inverse of r²SCAN's optical permittivity. Each relaxed cell was searched for lower electronic states. A strained one starts from the unstrained structure and magnetic order, so another form may come lower under strain. Dipoles come from the stress less the perfect supercell's, averaged over the defect's own symmetry. Charged formation energies have Kumagai and Oba's correction, with r²SCAN's static permittivity and its slope in the strain. Their dipoles take the band edge's own slope, in place of the program's estimated offset.", "known_error": "Against measurements, and as a share of their mean size, HSE06 missed the volumes of 12 dopants in Si, Ge, GaAs and diamond by 20% on average, the pressure shifts of 16 levels in Si, Ge, GaAs and InP by 19%, and the traceless dipoles of 6 defects in Si and diamond by 26%, with every clear sign right. Most of those levels' shifts are largely the band's own. No other host was checked, and so no oxide or nitride.", "definitions": "Strain and stress are positive in tension. The conventional cell's a lies along x and its b in the plane of x and y, and tensors are listed as xx, yy, zz, yz, xz and xy. The elastic dipole is minus the formation energy's slope in the strain, with the atoms' chemical potentials fixed. The relaxation volume is that energy's slope in the pressure, where 1 Å³ is 6.24 meV/GPa. It's the crystal's change of volume at a fixed number of sites. An atom's listed neighbours are only its nearest, and may leave out bonds that are over about a tenth longer. A charged defect's values depend on where its electrons go, and have the Fermi level tied to the valence band's top unless they name the conduction band. Where a strain splits either edge, dipoles and slopes take its mean, while the series takes the highest valence state and the lowest conduction one. Under biaxial strain the crystal is a film on the named plane with a free face, and under uniaxial stress a bar along the named direction with free sides, both by linear elasticity. The values hold only for the printed form and its copies under the host's symmetry. Any form on an unlike site or along an unlike bond (basal instead of along c, or the reverse) wasn't strained, though it can lie close in energy and have slopes of the other sign.", "notes": [], "host_crystal": {"space_group": "P6_3mc", "a_b_c_Å": {"HSE06": [3.249, 3.249, 5.221], "DD-r²SCAN": [3.226, 3.226, 5.176], "r²SCAN": [3.236, 3.236, 5.211]}, "volume_per_atom_Å3": {"HSE06": 11.94, "DD-r²SCAN": 11.66, "r²SCAN": 11.81}, "bulk_modulus_GPa": {"HSE06": 145, "DD-r²SCAN": 158, "r²SCAN": 150}, "elastic_constants_in_HSE06_GPa": {"C11": 213, "C12": 121, "C13": 105, "C33": 219, "C44": 43, "C66": 46}, "band_gap_eV": {"HSE06": 2.52, "DD-r²SCAN": 3.41, "r²SCAN": 1.26}, "gap_under_pressure_meV_per_GPa": {"HSE06": 16.1, "DD-r²SCAN": 15.4, "r²SCAN": 10.3}, "dipole_to_add_per_unit_charge_for_the_conduction_band_in_HSE06_eV": [1.6, 1.6, 3.6, 0.0, 0.0, 0.0]}, "states": [{"charge": 1, "net_spin_μB": 0, "structure_in_HSE06": {"point_group_within_0.1_Å": "3m", "in_words": "One Sc has 4 O at 1.98 to 1.99 Å, and lies on a site of Zn, which in the perfect crystal has 4 neighbours at a mean 1.98 Å.", "nearest_atoms_Å": ["Sc 0.00 0.00 0.00", "O 0.00 -1.90 -0.58", "O -1.64 0.95 -0.58", "O 0.00 0.00 1.99", "O 1.64 0.95 -0.58"]}, "Bader_charges_and_volumes_in_HSE06": "Sc +2.08 e and 9.4 Å³; the perfect host's O -1.31 e and 13.4 Å³; the perfect host's Zn +1.31 e and 10.4 Å³", "elastic_dipole_eV": {"HSE06": [6.2, 6.2, 3.7, 0.0, 0.0, 0.0], "DD-r²SCAN": [7.0, 7.0, 4.2, 0.0, 0.0, 0.0], "r²SCAN": [6.9, 6.9, 4.5, 0.0, 0.0, 0.0]}, "relaxation_volume_Å3": {"HSE06": 5.9, "DD-r²SCAN": 6.1, "r²SCAN": 6.4}, "relaxation_volume_with_the_Fermi_level_at_the_conduction_band_Å3": {"HSE06": 8.5, "DD-r²SCAN": 8.5, "r²SCAN": 8.1}, "slopes_of_the_formation_energy": {"meV_per_%_of_biaxial_strain": {"(0 0 1)": {"HSE06": -89, "DD-r²SCAN": -97, "r²SCAN": -92}}, "meV_per_%_of_strain_under_uniaxial_stress": {"[1 0 0]": {"HSE06": -25, "DD-r²SCAN": -26, "r²SCAN": -24}}}}], "agreement_of_the_methods": "Each of the defect's volumes and slopes has 3 methods. Of the 4 that aren't close to zero, they agree on every sign, and their range is a median 8% of the largest size.", "series_in_HSE06": {"hydrostatic_pressure": {"volume_change_%": [-1.5, 0.0, 1.5], "pressure_GPa": [2.25, 0.0, -2.1], "band_gap_eV": [2.559, 2.524, 2.489], "charge_+1": {"change_in_formation_energy_meV": [80, 0, -78], "the_same_at_the_conduction_band_meV": [115, 0, -113], "mean_distance_from_Sc_to_its_4_nearest_O_Å": [1.979, 1.985, 1.992]}}, "biaxial_strain_on_(0 0 1)": {"strain_%": [-2.0, -1.0, 0.0, 1.0, 2.0], "stress_GPa": [-4.88, -2.39, 0.0, 2.27, 4.43], "volume_change_per_unit_strain": 1.04, "band_gap_eV": [2.508, 2.519, 2.524, 2.523, 2.516], "rise_of_the_valence_top_beyond_its_mean_slope_meV": [2, 1, 0, 1, 3], "charge_+1": {"change_in_formation_energy_meV": [169, 87, 0, -93, -191], "the_same_at_the_conduction_band_meV": [153, 82, 0, -94, -199], "mean_distance_from_Sc_to_its_4_nearest_O_Å": [1.975, 1.98, 1.985, 1.991, 1.999]}}, "uniaxial_stress_along_[1 0 0]": {"strain_%": [-1.0, 0.0, 1.0], "stress_GPa": [-1.33, 0.0, 1.3], "volume_change_per_unit_strain": 0.29, "band_gap_eV": [2.506, 2.524, 2.507], "rise_of_the_valence_top_beyond_its_mean_slope_meV": [17, 0, 16], "charge_+1": {"change_in_formation_energy_meV": [42, 0, -10], "the_same_at_the_conduction_band_meV": [23, 0, -27], "mean_distance_from_Sc_to_its_4_nearest_O_Å": [1.984, 1.985, 1.987]}}}, "run_times": ["HSE06 relaxation and search for lower states of the perfect supercell, in the DFT code (140 atoms): 24 s on one H200.", "HSE06 relaxation and search for lower states, in the DFT code (140 atoms): 26 s on one H100.", "HSE06 relaxations and searches for lower states under strain of the perfect supercell, in the DFT code (140 atoms): 40 s on one H100.", "HSE06 relaxations and searches for lower states under strain of the perfect supercell, in the DFT code, 2 runs (140 atoms): 40 to 72 s each on one H200.", "HSE06 relaxations and searches for lower states under strain, in the DFT code (140 atoms): 152 s on one H100.", "DD-r²SCAN relaxation and search for lower states of the perfect supercell, in the DFT code (140 atoms): 31 s on one H200.", "DD-r²SCAN relaxation and search for lower states, in the DFT code (140 atoms): 44 s on one H100.", "r²SCAN relaxation and search for lower states of the perfect supercell, in the DFT code (140 atoms): 112 s on 8 vCPUs (AMD EPYC).", "r²SCAN relaxation and search for lower states, in the DFT code (140 atoms): 178 s on 8 vCPUs (AMD EPYC 9755)."]}